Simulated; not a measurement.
{"formula": "MgTa2(P2O7)3", "space_group": "P2_1/c", "property": "band gap", "method": {"name": "HSE06, without phonons or spin–orbit coupling, but for the values that name the coupling", "program": "dft"}, "notes": ["HSE06's band edges were sought on its k-mesh, at points where the ground state's bands lie at or near their edges, and where its own levels pointed to a narrower gap. So a place that symmetry doesn't fix is usually taken from those bands, and is only rough.", "The change that spin–orbit coupling makes to the gap is from HSE06 made self-consistent with it.", "HSE06's band edges weren't searched for again with the coupling, so its gap with that may really be narrower.", "Coordinates of k are in the reciprocal axes of the conventional cell."], "caution": "The crystal's structure or ground state is in some doubt; see the notes after the results.", "structure": {"cell": {"a": 6.541, "b": 7.945, "c": 16.662, "beta": 112.23}, "sites": [["Mg", "2a", 0, 0, 0], ["Ta", "4e", 0.2964, 0.0217, 0.3333], ["P", "4e", 0.1782, 0.6036, 0.3384], ["P", "4e", 0.2053, 0.1165, 0.5181], ["P", "4e", 0.4479, 0.6076, 0.6649], ["O", "2c", 0, 0, 0.5], ["O", "4e", -0.0048, 0.0756, 0.2544], ["O", "4e", 0.135, 0.5056, 0.405], ["O", "4e", 0.168, 0.2155, 0.0466], ["O", "4e", 0.2025, 0.7048, 0.8542], ["O", "4e", 0.2403, 0.1117, 0.4316], ["O", "4e", 0.2705, 0.6317, 0.5795], ["O", "4e", 0.3653, 0.5753, 0.7386], ["O", "4e", 0.3882, 0.2441, 0.3072], ["O", "4e", 0.4062, 0.5554, 0.3305], ["O", "4e", 0.3989, 0.0232, 0.5866]], "relaxed_in": "r²SCAN", "starting_structure": "a guess, made by putting other elements into another crystal's structure, and relaxing or resizing it with learned potentials"}, "values": {"band_gap_eV": 5.32, "gap_type": "indirect", "valence_top_at": "zone-boundary point k = (0.5, 0.5, −0.5)", "conduction_bottom_at": "Γ", "least_direct_gap_eV": 5.36, "least_direct_gap_at": "near k = (0.36, 0.03, −0.41)", "band_gap_with_spin_orbit_eV": 5.22, "least_direct_gap_with_spin_orbit_eV": 5.27}, "ground_state": {"method": "r²SCAN", "program": "dft", "energy_above_hull_meV_per_atom": 0, "band_gap_eV": 4.16, "band_gap_with_spin_orbit_eV": 4.05, "magnetic_order": "none"}, "notes_on_the_results": {"notes": ["The remaining notes are on the crystal's structure and ground state.", "The ground state's band edges weren't searched for again with spin–orbit coupling, so its gap with that may be too wide."], "on_the_method": {"known_error": "In our tests on 35 oxides of early transition metals to which it gave over 4 eV, HSE06's gap was always wider than the measured one, mostly an edge of absorption, by 1.0 eV on average."}}, "run_times": {"this_property": ["HSE06 single point with band energies, 2 runs (60 atoms): 37 s (9 k-points, bands at 2 k-points) and 41 s (8 k-points, bands at 5 k-points) on 32 vCPUs (AMD EPYC).", "HSE06+SOC single point with band energies (60 atoms, 9 k-points, bands at 2 k-points): 3.5 min on 32 vCPUs (AMD EPYC).", "Together these used 2.6 vCPU-hours."]}}